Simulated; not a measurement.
{"formula": "CsLiGd2S4", "space_group": "Cmcm", "property": "orbital make-up of the electronic states", "method": {"name": "r²SCAN+rVV10, with Löwdin's projections of the states", "program": "our DFT code", "known_error": "In our tests on 61 crystals, our DFT code and VASP agreed within 0.05 eV on a centre and 1 point on a share nine times in ten, but another choice of orbitals often changes a share by 10 to 60% of itself, and typically moves a centre by 0.1 eV, or by 0.3 for an early metal's d and 0.7 for a metal's p."}, "notes": ["Our DFT code projects the states on free atoms' orbitals, made orthogonal by Löwdin's method, and our own script averages over energy, so counts and shares are approximate.", "A shell's centre is the mean energy of the middle 80% of its filled states, over all its element's atoms, and its marks are the means around their 10% and 90% points. Its count includes its share of the bonds, so a formally empty shell has one too.", "r²SCAN puts Gd's filled 4f states about 3 eV too high, and its empty ones too low.", "Energies are from the valence-band top, and states are counted down to −12 eV, or −17 for Cs 5p, Gd 5d and S 3p. A shell may have gaps between its marks, so its centre is a mean and needn't be a level. Weight in a distant band can pull a mark far out, and the centre too.", "The shares of the highest filled and the lowest empty state are means over any states that are degenerate with them. Those within 0.3 eV can differ, since a flatter band nearby can outweigh that state.", "The rest of the states lies in shells that aren't named, such as most elements' outer s, or in no orbital, as between the atoms. Most metals' empty p shells aren't projected on, so their neighbours' counts and shares take in part of that weight.", "The empty d shell of Cs isn't projected on, so the other atoms' shares take in part of that weight.", "The d shell of Gd is wide enough to take in part of the neighbours' states, so its weight in the filled states can be too high.", "These states are calculated without spin–orbit coupling, which would split Cs 5p and Gd 4f.", "The remaining notes are on the crystal's structure and ground state.", "The gap in r²SCAN+rVV10 is typically 20 to 30% too narrow, by our tests.", "r²SCAN+rVV10 can choose the wrong magnetic order, or give one to a crystal that really has none."], "values": {"filled_shells": {"Cs 5p": {"electrons_per_atom": 6.0, "centre_eV": -7.02, "lower_mark_eV": -7.3, "upper_mark_eV": -6.3}, "Gd 5d": {"electrons_per_atom": 1.8, "centre_eV": null, "lower_mark_eV": null, "upper_mark_eV": -0.9}, "Gd 4f": {"electrons_per_atom": 7.1, "centre_eV": -3.97, "lower_mark_eV": -4.0, "upper_mark_eV": -3.9}, "S 3p": {"electrons_per_atom": 4.9, "centre_eV": -1.46, "lower_mark_eV": -2.7, "upper_mark_eV": -0.4}}, "shares_within_0.3_eV_of_the_valence_band_top_percent": {"S 3p": 91, "Gd 5d": 3, "Gd 4f": 2, "the rest": 3}, "shares_within_0.3_eV_of_the_conduction_band_bottom_percent": {"Gd 5d": 69, "Gd 4f": 12, "S 3p": 8, "the rest": 11}, "shares_of_the_highest_filled_state_percent": {"S 3p": 93, "Gd 4f": 3, "Gd 5d": 1, "the rest": 3}, "shares_of_the_lowest_empty_state_percent": {"Gd 5d": 73, "S 3p": 7, "Gd 4f": 5, "the rest": 15}}, "structure": {"cell": {"a": 4.089, "b": 13.88, "c": 14.122}, "sites": [["Cs", "4c", 0, 0.1046, 0.25], ["Li", "4c", 0, 0.8254, 0.25], ["Gd", "8f", 0, 0.3658, 0.0595], ["S", "4a", 0, 0, 0], ["S", "4c", 0, 0.4104, 0.25], ["S", "8f", 0, 0.258, 0.6035]], "relaxed_in": "r²SCAN+rVV10", "starting_structure": "a guess, made by putting other elements into another crystal's structure, and relaxing or resizing it with learned potentials"}, "ground_state": {"method": "r²SCAN+rVV10", "program": "our DFT code", "energy_above_hull_meV_per_atom": 0, "magnetic_order": "antiferromagnetic"}, "notes_on_the_results": {"notes": ["Part of Gd 5d lies far down, among the s bands, which pull its lower mark down to −11.2 eV, and can pull its centre too, which comes out at −2.92 eV, so neither is given as a value.", "The highest energy at which Cs 5p holds most of the states is −6.61 eV, and the next band begins 2.55 eV above that."]}, "run_times": {"this_property": ["Our DFT code, r²SCAN+rVV10 single point with density of states (16 atoms, 147 k-points, 784-point k-mesh for the density of states, spin-polarised): 7.1 min on 16 vCPUs (Intel Xeon)."]}}